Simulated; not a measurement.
{"formula": "Sr9In3N2", "space_group": "P-3m1", "property": "magnetic ground state among collinear orders", "method": {"name": "r²SCAN", "program": "dft", "known_error": "On metals with no moment on V to Ni or in an f shell in our tests, it told rightly whether a magnet has a net moment or is an antiferromagnet in 4 of 7, gave moments to 7 of 18 that have no magnetic order, and made weak magnets' moments several times too large. Its competing phases and elements may have used one too. Put on one zero, their energies agreed within 0.13 meV per atom in nine of ten, but about one magnetic run in fifty ended in another state."}, "notes": ["The moments are spins alone, and a site's is that within a sphere whose radius is about 0.4 of its atom's shortest bond.", "A label such as In1 counts that element's sites, in the structure's order.", "r²SCAN can give a metal moments that are too large, or that the real one lacks, and can choose the wrong order."], "caution": "Some of these results are doubtful; see the notes after them.", "structure": {"cell": {"a": 7.558, "c": 9.296}, "sites": [["Sr", "3e", 0.5, 0, 0], ["Sr", "6i", 0.176, 0.824, 0.3208], ["In", "1a", 0, 0, 0], ["In", "2d", "1/3", "2/3", 0.6634], ["N", "2d", "1/3", "2/3", 0.1703]], "relaxed_in": "r²SCAN", "starting_structure": "a guess, made by putting other elements into another crystal's structure, and relaxing or resizing it with learned potentials"}, "values": {"magnetic_order": "antiferromagnetic", "kind_of_order_is_decided_in_this_method": true, "net_moment_μB_per_formula_unit": 0.0, "site_moments_μB": {"In1": [0.5, -0.5], "In2": [0.25, -0.25]}, "list_of_orders": [{"order": "the ground state's order (spins opposed in 2/3 of the In2–In2 pairs at 5.28 Å)", "energy_meV_per_magnetic_atom": -20}, {"order": "parallel spins (0.3 μB on only 2/3 of the In)", "energy_meV_per_magnetic_atom": -3.3}, {"order": "parallel spins (0.4 μB on only 2/3 of the In)", "energy_meV_per_magnetic_atom": -0.1}, {"order": "parallel spins", "energy_meV_per_magnetic_atom": 0}, {"order": "spins opposed in all of the In2–In2 pairs at 5.28 Å", "energy_meV_per_magnetic_atom": 39}]}, "ground_state": {"method": "r²SCAN", "program": "dft", "energy_above_hull_meV_per_atom": 0}, "notes_on_the_results": {"notes": ["By their coarse meshes of k-points, the list's energies can be several meV off.", "Spins are opposed in 2/3 of the In2–In2 pairs at 5.32 Å and in 1/3 of the In1–In2 pairs at 5.37 Å. The spins form (100) layers 2.2 Å apart, three up and three down.", "This is the lowest state found from nine collinear starts. The list's distances and energies, per In, are from rougher runs with fewer k-points, on the structure relaxed from parallel spins. With the two compared states relaxed and with the full k-points, this state lies 33 meV per In below the state that is the list's zero. The list leaves out further states, from +54 up.", "In its magnetic order, a distortion strains the crystal by up to 2.6% and shifts atoms by up to 0.09 Å, which is averaged out in the structure that is given."]}}